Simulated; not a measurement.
{"formula": "LaCm3O4Br4", "space_group": "Amm2", "property": "effective masses", "method": {"name": "r²SCAN+rVV10 without spin–orbit coupling or phonons, as the bare bands' conductivity masses, averaged over each edge's carriers at 300 K", "program": "The DFT code and BoltzTraP2 26.3.1"}, "notes": ["A carrier's mass is the harmonic mean over directions.", "The distance to the next band is the least at one k-point, among the states within 0.1 eV of the edge.", "The moments are held in their order, which a real crystal may have lost at 300 K. Another order, even of nearly the same energy, can halve or double a heavy mass.", "Values are capped at 50 mₑ. A heavier mass is only rough, and the interpolation's noise can make it far too light.", "In reality an actinide's 5f bands are much changed by spin–orbit coupling and by correlation, which are left out, so the figures for any edge that is made of them are only a rough guide.", "The remaining notes are on the crystal's structure and ground state.", "Nearly all the compounds of Cm from which the hull is built are copies of like elements' compounds, so a missing competing phase is likelier than usual.", "The gap in r²SCAN+rVV10 is typically 20 to 30% too narrow, by our tests.", "With spin–orbit coupling a gap in r²SCAN+rVV10 is usually too narrow, so it needn't be nearer the real one than the gap without.", "r²SCAN+rVV10 can choose the wrong magnetic order, or give one to a crystal that really has none."], "caution": "Some of these results are doubtful; see the notes after them.", "values": {"electron_mass_mₑ": 1.7, "electron_masses_by_direction_mₑ": {"along a": 1.1, "along b": 1.7, "along c": 4.3}, "electron_density_of_states_mass_mₑ": 1.6, "effective_density_of_conduction_states_at_300_K_per_cm3": 5.2e+19, "distance_to_the_next_conduction_band_of_its_spin_eV": 0.07, "hole_mass_mₑ": 10, "hole_masses_by_direction_mₑ": {"along a": 4.8, "along b": 15, "along c": "over 50"}, "hole_density_of_states_mass_mₑ": 8.0, "effective_density_of_valence_states_at_300_K_per_cm3": 5.7e+20, "distance_to_the_next_valence_band_of_its_spin_eV": 0.03}, "structure": {"cell": {"a": 4.005, "b": 8.007, "c": 15.324}, "sites": [["La", "2a", 0, 0, 0], ["Cm", "2a", 0, 0, 0.4928], ["Cm", "4e", 0.5, 0.2491, 0.84], ["O", "2b", 0.5, 0, 0.4157], ["O", "2b", 0.5, 0, 0.918], ["O", "4d", 0, 0.2472, 0.4166], ["Br", "2a", 0, 0, 0.2386], ["Br", "2a", 0, 0, 0.7429], ["Br", "4e", 0.5, 0.2405, 0.5957]], "relaxed_in": "r²SCAN+rVV10", "starting_structure": "a guess, made by putting other elements into another crystal's structure, with its cell estimated from like compounds, by learned potentials and a fit to DFT's volumes"}, "ground_state": {"method": "r²SCAN+rVV10", "program": "dft", "energy_above_hull_meV_per_atom": 4, "magnetic_order": "antiferromagnetic"}, "notes_on_the_results": {"notes": ["Holes: 4.85 mₑ along a, 14.6 along b and 70 along c, with a harmonic mean of 10.4. Their density-of-states mass, with all bands and valleys, is 8.05 mₑ. At the edge's own wavevector, the next band of its spin lies 0.06 eV lower. Among the states within 0.1 eV of the edge, that vertical distance falls to about 0.03 eV.", "HSE06 puts a band edge in another valley, so the masses may differ from these.", "The magnetic cell is twice as large as the crystal's primitive cell. That folds the bands, so the next band can be the same one, brought from another wavevector.", "The remaining notes are on the crystal's structure and ground state.", "The crystal's strongest bonds, judged by their lengths, formed layers before its relaxation, and now form a three-dimensional network."], "on_the_method": {"known_error": "We have no test on magnets or on bands as narrow as its holes', whose masses depend strongly on the functional, and whose real carriers often hop as small polarons."}}, "run_times": {"this_property": ["r²SCAN+rVV10 single point with band energies, 7 runs (24 atoms, 120 k-points, spin-polarised): from 96 s (bands at 39 k-points) to 8.5 min (bands at 196 k-points) on 16 vCPUs, summing to 38 min.", "BoltzTraP2, band interpolation and Boltzmann transport (24 atoms, 48 bands, 279 irreducible k-points): 10 s on 4 vCPUs (AMD EPYC).", "Together these used 10 vCPU-hours."]}}